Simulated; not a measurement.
{"material": "Pmmn Cu₃Sn(100) on P-42₁m AgYTe₂(100)", "family": "metals on semiconductors and insulators", "design": {"substrate": "AgYTe2", "film": "Cu3Sn", "fit": 1}, "method": "One abrupt interface between two stoichiometric slabs in vacuum, at 0 K, with the film strained to the substrate. Indices are on the axes of each space group's standard setting. Each crystal was relaxed beforehand in r²SCAN+rVV10 in VASP. The learned potential PET-MAD ranked its faces and endings, and with D3 chose the arrangement, and but for magnetic metals and some other magnets set the film's thinning and inner displacements and each slab's far face, which DFT holds as they are. r²SCAN+rVV10 in our DFT code (PAW, 480 eV, dipole correction) relaxed up to 6 Å on each side of the interface, and the same atoms of each slab alone, for up to three pairs of endings. The values are those of the pair with the highest work of separation less the cost of its two cuts, which is the potential's less what the bare slabs gain in DFT. Band edges are those of the unstrained bulk crystals in HSE06, plus any spin–orbit shift from r²SCAN in VASP, lined up by the atoms' potentials in each slab's middle, and followed to the interface along any field there.", "check_against_measurements": {"summary": "The barriers were compared with published measurements on 249 pairs, whatever face was measured and with a pair's two barriers related by its measured gap, and were 0.45 eV off for electrons and 0.53 for holes (root mean square), with the largest misses on wide gaps. Their differences between two substrates under one metal beat predicting none, though for electrons only narrowly without the gaps of over 5 eV, but those between two metals on one substrate didn't: they were 0.44 eV off against 0.38, though 70% of those measured at 0.2 eV or more had the right sign. The works were compared with those of 62 pairs, mostly from liquid drops on ceramics or glass and then raised by 28% (the median by which the solid metals' calculated surface energies exceed their liquids' measured surface tensions), and were 0.76 J/m² too high on average, most of all on nitrides, SiC and diamond, and their differences were worse than predicting none (1.04 against 0.54 J/m²). The dipole is unchecked. Where two metals' barriers were calculated to differ by 0.65 eV or more, the measured difference was typically a third of that, so a ranking of metals is the calculation's, and may not hold in real contacts. The 25 electron barriers that were calculated at 0.6 eV or less, with 1.5 eV or more for holes, were 0.5 eV too low on average. About a fifth of the library was added after this comparison: most of its magnets, ordered alloys and semimetals, every crystal of over 24 atoms, and those with Pr, Nd or a noble gas. Eleven electron barriers with those metals, seven of them Cr's, were then 0.77 eV off, or 0.43 without Cr on BN, which was 2.2 eV too low. Three more were stopped unfinished.", "properties": {"electron barrier": {"bar": "missed, with an error in a change of substrate of 0.63 eV, against a bar of 0.40 and 1.31 for predicting no change", "least_change_taken_as_resolved": "0.65 eV"}, "hole barrier": {"bar": "missed, with an error in a change of substrate of 0.80 eV, against a bar of 0.40 and 1.71 for predicting no change", "least_change_taken_as_resolved": "0.8 eV"}}, "failed": {"a barrier's change between two metals on one substrate": "an error of 0.44 eV, against a bar of 0.40 and 0.38 for predicting no change", "work of separation": "an error in a change of 1.04 J/m², against a bar of 0.45 and 0.54 for predicting no change"}}, "known_limit": "Against measurements of liquid metals on crystals with a gap, this method's works of separation did worse than predicting no change. They are those of ideal, clean faces, and can be many times the measured ones, above all on diamond, SiC and nitrides.", "warnings": ["Nothing tests how far the two crystals would react in time, or whether this interface could be grown. Other faces, endings or oxygen contents can give very different values."], "caution": "Some of these results are doubtful; see the notes after them.", "substrate": {"formula": "AgYTe2", "space_group": "P-42_1m", "lattice_lengths_A": [7.124, 7.124, 4.634], "face": "(100)", "cells_in_the_ending": 1, "outer_planes_before_relaxing": "Te, AgY at 1.4 Å, Te at 2.9 Å", "on_the_relaxed_bare_face": "each element's outermost atom lies at a depth of 0.0 Å for Te, 1.6 Å for Y and 2.1 Å for Ag", "hse06_gap_eV": 1.44, "r2scan_rvv10_gap_without_spin_orbit_coupling_eV": 1.08, "spin_orbit_coupling_included": true, "bare_ionisation_energy_eV": 5.85, "bare_electron_affinity_eV": 4.41}, "film": {"formula": "Cu3Sn", "space_group": "Pmmn", "lattice_lengths_A": [4.282, 5.459, 4.757], "face": "(100)", "cells_in_the_ending": 1, "outer_planes_before_relaxing": "Cu₃Sn, Cu₃Sn at 2.1 Å", "on_the_relaxed_bare_face": "each element's outermost atom lies at a depth of 0.0 Å for Sn and 0.3 Å for Cu", "note": "The lattice lengths are the unstrained crystal's, and the bare levels the strained film's.", "bare_work_function_eV": 4.7}, "fit": "4 cells of Cu₃Sn(100) on 3 of AgYTe₂(100), with [001] along [001], in 99.0 Å² and 180 atoms; the film is strained by −2.1% and −2.6% in the plane and +2.7% along its normal", "values": {"electron_barrier_eV": 0.95, "hole_barrier_eV": 0.49, "work_of_separation_J_per_m2": 0.86, "shortest_distance_across_A": 2.54, "interface_dipole_eV": -0.66}, "standard_errors": {}, "definitions": {"electron_barrier_eV": "The substrate's conduction edge less the Fermi level.", "hole_barrier_eV": "The Fermi level less the substrate's valence edge.", "work_of_separation_J_per_m2": "The energy to part the interface into two relaxed slabs, with the film still strained.", "shortest_distance_across_A": "The shortest distance between an atom of the substrate and one of the film.", "interface_dipole_eV": "How far joining raises the film's levels against the substrate's, from where a common vacuum level puts them."}, "search": ["the learned potential PET-MAD, with D3's dispersion, relaxed 32 placings, and has a work of separation of 0.96 J/m² for this one", "AgYTe₂ ends, before relaxing and in one cell of its face, in Te, AgY at 1.4 Å, Te at 2.9 Å", "Cu₃Sn ends, before relaxing and in one cell of its face, in Cu₃Sn, Cu₃Sn at 2.1 Å"], "other_endings": [], "bonding": "shortest distance across 2.54 Å (Cu–Ag, the film's atom first); contacts within 1.17 times their covalent radii and 0.7 Å of both atoms' shortest: Cu–Ag 7.1 per nm² at 2.54–2.83 Å, Cu–Te 7.1 per nm² at 2.59–3.08 Å, Sn–Ag 2.0 per nm² at 2.87–2.92 Å, Cu–Y 2.0 per nm² at 3.02–3.32 Å, Sn–Te 1.0 per nm² at 3.06 Å, Sn–Y 3.0 per nm² at 3.24–3.67 Å", "structure": {"cell_A": [[4.634, 0.0, 0.0], [0.0, 21.373, 0.0], [0.0, 0.0, 50.4]], "symbols": "Te Ag Y Te Te Ag Y Te Te Ag Y Te Te Ag Y Te Te Ag Y Te Te Ag Y Te Te Ag Y Te Te Ag Y Te Te Ag Y Te Te Ag Y Te Te Ag Y Te Te Ag Y Te Te Ag Y Te Te Ag Y Te Te Ag Y Te Te Ag Y Te Te Ag Y Te Te Ag Y Te Te Ag Y Te Te Ag Y Te Te Ag Y Te Cu Cu Cu Sn Cu Cu Cu Sn Cu Cu Cu Sn Cu Cu Cu Sn Cu Cu Cu Sn Cu Cu Cu Sn Cu Cu Cu Sn Cu Cu Cu Sn Cu Cu Cu Sn Cu Cu Cu Sn Cu Cu Cu Sn Cu Cu Cu Sn Cu Cu Cu Sn Cu Cu Cu Sn Cu Cu Cu Sn Cu Cu Cu Sn Cu Cu Cu Sn Cu Cu Cu Sn Cu Cu Cu Sn Cu Cu Cu Sn Cu Cu Cu Sn Cu Cu Cu Sn Cu Cu Cu Sn Cu Cu Cu Sn", "substrate_atoms": 84, "positions_from_the_learned_potential_A": [[3.52, 2.34, 6.57], [3.8, 0.66, 8.69], [1.19, 3.38, 8.16], [3.51, 5.1, 9.5], [1.3, 1.52, 10.46], [4.59, 3.66, 11.82], [3.66, 21.32, 11.82], [1.32, 5.68, 13.25], [3.31, 2.12, 13.93], [0.0, 0.0, 15.37], [0.94, 3.56, 15.37], [3.31, 5.0, 16.81], [1.32, 1.44, 17.49], [0.0, 3.56, 18.93], [3.7, 0.0, 18.93], [1.32, 5.68, 20.37], [3.31, 2.12, 21.05], [0.0, 0.0, 22.49], [0.94, 3.56, 22.49], [3.31, 5.0, 23.93], [1.32, 1.44, 24.61], [0.05, 3.55, 25.98], [3.67, 0.02, 26.07], [1.32, 5.58, 27.41], [3.58, 2.16, 28.31], [0.06, 0.66, 30.31], [1.33, 3.59, 29.88], [3.7, 5.62, 30.22], [3.52, 9.46, 6.57], [3.8, 7.78, 8.69], [1.19, 10.5, 8.16], [3.51, 12.23, 9.5], [1.3, 8.65, 10.46], [4.59, 10.79, 11.82], [3.66, 7.07, 11.82], [1.32, 12.81, 13.25], [3.31, 9.24, 13.93], [0.0, 7.12, 15.37], [0.94, 10.69, 15.37], [3.31, 12.13, 16.81], [1.32, 8.57, 17.49], [0.0, 10.69, 18.93], [3.7, 7.12, 18.93], [1.32, 12.81, 20.37], [3.31, 9.24, 21.05], [0.0, 7.12, 22.49], [0.94, 10.69, 22.49], [3.31, 12.13, 23.93], [1.32, 8.57, 24.61], [0.09, 10.72, 25.97], [3.67, 7.09, 26.12], [1.28, 12.83, 27.39], [3.28, 9.45, 28.15], [3.83, 8.43, 30.6], [0.92, 10.91, 29.67], [3.32, 13.01, 30.45], [3.52, 16.58, 6.57], [3.8, 14.91, 8.69], [1.19, 17.62, 8.16], [3.51, 19.35, 9.5], [1.3, 15.77, 10.46], [4.59, 17.91, 11.82], [3.66, 14.2, 11.82], [1.32, 19.93, 13.25], [3.31, 16.37, 13.93], [0.0, 14.25, 15.37], [0.94, 17.81, 15.37], [3.31, 19.25, 16.81], [1.32, 15.69, 17.49], [0.0, 17.81, 18.93], [3.7, 14.25, 18.93], [1.32, 19.93, 20.37], [3.31, 16.37, 21.05], [0.0, 14.25, 22.49], [0.94, 17.81, 22.49], [3.31, 19.25, 23.93], [1.32, 15.69, 24.61], [0.06, 17.83, 26.05], [3.66, 14.24, 26.01], [1.32, 19.98, 27.44], [3.62, 16.26, 28.27], [0.85, 14.81, 30.21], [1.26, 17.84, 29.49], [3.58, 19.44, 30.56], [3.6, 0.5, 43.49], [1.18, 20.53, 43.49], [1.18, 17.87, 43.49], [3.51, 19.2, 43.83], [1.92, 19.2, 41.37], [4.3, 20.49, 41.38], [4.3, 17.92, 41.38], [1.97, 0.5, 41.36], [3.63, 0.5, 39.2], [1.17, 20.54, 39.19], [1.17, 17.86, 39.19], [3.49, 19.2, 39.16], [1.87, 19.2, 36.96], [4.34, 20.53, 37.0], [4.34, 17.86, 36.99], [2.0, 0.48, 36.99], [3.6, 0.52, 34.79], [1.24, 20.59, 34.72], [1.23, 17.83, 34.69], [3.57, 19.21, 34.84], [1.95, 19.24, 32.66], [4.36, 20.68, 32.72], [4.37, 17.9, 32.57], [2.0, 0.68, 32.37], [3.6, 16.53, 43.49], [1.18, 15.19, 43.49], [1.18, 12.53, 43.49], [3.51, 13.86, 43.83], [1.92, 13.86, 41.37], [4.3, 15.14, 41.38], [4.3, 12.57, 41.38], [1.97, 16.53, 41.36], [3.63, 16.53, 39.2], [1.17, 15.2, 39.19], [1.17, 12.52, 39.19], [3.49, 13.86, 39.16], [1.86, 13.88, 36.98], [4.34, 15.22, 36.99], [4.33, 12.53, 37.01], [2.01, 16.54, 36.96], [3.62, 16.55, 34.69], [1.22, 15.23, 34.73], [1.21, 12.5, 34.82], [3.54, 13.87, 34.86], [1.95, 13.81, 32.66], [4.32, 15.14, 32.65], [4.38, 12.44, 32.74], [1.99, 16.48, 32.36], [3.6, 11.19, 43.49], [1.18, 9.84, 43.49], [1.18, 7.19, 43.49], [3.51, 8.52, 43.83], [1.92, 8.52, 41.37], [4.3, 9.8, 41.38], [4.3, 7.23, 41.38], [1.97, 11.19, 41.36], [3.63, 11.19, 39.2], [1.17, 9.85, 39.19], [1.17, 7.18, 39.19], [3.49, 8.51, 39.16], [1.82, 8.52, 37.06], [4.3, 9.86, 37.04], [4.3, 7.16, 37.04], [2.0, 11.2, 37.02], [3.62, 11.18, 34.85], [1.11, 9.81, 34.92], [1.11, 7.18, 34.91], [3.42, 8.51, 34.9], [1.82, 8.46, 32.53], [4.32, 9.77, 32.74], [4.27, 7.19, 32.79], [2.01, 11.05, 32.69], [3.6, 5.84, 43.49], [1.18, 4.5, 43.49], [1.18, 1.84, 43.49], [3.51, 3.17, 43.83], [1.92, 3.17, 41.37], [4.3, 4.46, 41.38], [4.3, 1.89, 41.38], [1.97, 5.84, 41.36], [3.63, 5.84, 39.2], [1.17, 4.51, 39.19], [1.17, 1.83, 39.19], [3.49, 3.17, 39.16], [1.84, 3.15, 37.03], [4.31, 4.51, 37.02], [4.32, 1.81, 37.01], [1.99, 5.84, 37.04], [3.58, 5.83, 34.82], [1.15, 4.53, 34.91], [1.17, 1.81, 34.82], [3.51, 3.18, 34.85], [1.86, 3.24, 32.8], [4.31, 4.47, 32.56], [4.29, 1.98, 32.62], [1.93, 5.86, 32.65]], "relaxed_positions_A": [[3.52, 2.34, 6.57], [3.8, 0.66, 8.69], [1.19, 3.38, 8.16], [3.51, 5.1, 9.5], [1.3, 1.52, 10.46], [4.59, 3.66, 11.82], [3.66, 21.32, 11.82], [1.32, 5.68, 13.25], [3.31, 2.12, 13.93], [0.0, 0.0, 15.37], [0.94, 3.56, 15.37], [3.31, 5.0, 16.81], [1.32, 1.44, 17.49], [0.0, 3.56, 18.93], [3.7, 0.0, 18.93], [1.32, 5.68, 20.37], [3.31, 2.12, 21.05], [0.0, 0.0, 22.49], [0.94, 3.56, 22.49], [3.31, 5.0, 23.93], [1.32, 1.44, 24.61], [0.07, 3.55, 25.97], [3.68, 0.01, 26.06], [1.32, 5.59, 27.41], [3.58, 2.12, 28.34], [0.03, 0.7, 30.4], [1.33, 3.62, 29.87], [3.69, 5.6, 30.24], [3.52, 9.46, 6.57], [3.8, 7.78, 8.69], [1.19, 10.5, 8.16], [3.51, 12.23, 9.5], [1.3, 8.65, 10.46], [4.59, 10.79, 11.82], [3.66, 7.07, 11.82], [1.32, 12.81, 13.25], [3.31, 9.24, 13.93], [0.0, 7.12, 15.37], [0.94, 10.69, 15.37], [3.31, 12.13, 16.81], [1.32, 8.57, 17.49], [0.0, 10.69, 18.93], [3.7, 7.12, 18.93], [1.32, 12.81, 20.37], [3.31, 9.24, 21.05], [0.0, 7.12, 22.49], [0.94, 10.69, 22.49], [3.31, 12.13, 23.93], [1.32, 8.57, 24.61], [0.07, 10.7, 25.96], [3.68, 7.09, 26.1], [1.28, 12.81, 27.35], [3.26, 9.43, 28.17], [3.8, 8.44, 30.63], [0.92, 10.94, 29.64], [3.3, 13.0, 30.43], [3.52, 16.58, 6.57], [3.8, 14.91, 8.69], [1.19, 17.62, 8.16], [3.51, 19.35, 9.5], [1.3, 15.77, 10.46], [4.59, 17.91, 11.82], [3.66, 14.2, 11.82], [1.32, 19.93, 13.25], [3.31, 16.37, 13.93], [0.0, 14.25, 15.37], [0.94, 17.81, 15.37], [3.31, 19.25, 16.81], [1.32, 15.69, 17.49], [0.0, 17.81, 18.93], [3.7, 14.25, 18.93], [1.32, 19.93, 20.37], [3.31, 16.37, 21.05], [0.0, 14.25, 22.49], [0.94, 17.81, 22.49], [3.31, 19.25, 23.93], [1.32, 15.69, 24.61], [0.06, 17.82, 26.07], [3.66, 14.24, 26.0], [1.33, 19.96, 27.43], [3.62, 16.24, 28.3], [0.82, 14.85, 30.32], [1.28, 17.84, 29.49], [3.59, 19.43, 30.57], [3.59, 0.51, 43.59], [1.16, 20.54, 43.59], [1.16, 17.88, 43.59], [3.49, 19.21, 43.93], [1.91, 19.21, 41.47], [4.28, 20.49, 41.47], [4.28, 17.92, 41.47], [1.96, 0.51, 41.46], [3.62, 0.51, 39.3], [1.15, 20.55, 39.29], [1.15, 17.87, 39.29], [3.48, 19.21, 39.26], [1.86, 19.2, 37.01], [4.32, 20.54, 37.07], [4.32, 17.87, 37.06], [1.99, 0.49, 37.08], [3.61, 0.52, 34.85], [1.22, 20.59, 34.78], [1.21, 17.83, 34.75], [3.56, 19.22, 34.89], [1.95, 19.22, 32.69], [4.35, 20.66, 32.74], [4.38, 17.91, 32.61], [1.98, 0.67, 32.5], [3.59, 16.54, 43.59], [1.16, 15.19, 43.59], [1.16, 12.54, 43.59], [3.49, 13.87, 43.93], [1.91, 13.87, 41.47], [4.28, 15.15, 41.47], [4.28, 12.58, 41.47], [1.96, 16.54, 41.46], [3.62, 16.54, 39.3], [1.15, 15.2, 39.29], [1.15, 12.53, 39.29], [3.48, 13.86, 39.26], [1.84, 13.88, 37.04], [4.32, 15.22, 37.06], [4.32, 12.53, 37.09], [1.99, 16.55, 37.06], [3.61, 16.56, 34.76], [1.21, 15.23, 34.83], [1.18, 12.5, 34.86], [3.52, 13.86, 34.91], [1.94, 13.81, 32.7], [4.32, 15.14, 32.74], [4.33, 12.47, 32.74], [1.99, 16.48, 32.45], [3.59, 11.19, 43.59], [1.16, 9.85, 43.59], [1.16, 7.19, 43.59], [3.49, 8.52, 43.93], [1.91, 8.52, 41.47], [4.28, 9.81, 41.47], [4.28, 7.24, 41.47], [1.96, 11.19, 41.46], [3.62, 11.19, 39.3], [1.15, 9.86, 39.29], [1.15, 7.18, 39.29], [3.48, 8.52, 39.26], [1.81, 8.52, 37.14], [4.3, 9.87, 37.1], [4.3, 7.17, 37.12], [1.98, 11.2, 37.09], [3.6, 11.19, 34.88], [1.1, 9.8, 34.96], [1.1, 7.18, 34.97], [3.41, 8.5, 34.95], [1.83, 8.47, 32.62], [4.27, 9.77, 32.77], [4.27, 7.2, 32.8], [1.95, 11.06, 32.71], [3.59, 5.85, 43.59], [1.16, 4.51, 43.59], [1.16, 1.85, 43.59], [3.49, 3.18, 43.93], [1.91, 3.18, 41.47], [4.28, 4.46, 41.47], [4.28, 1.89, 41.47], [1.96, 5.85, 41.46], [3.62, 5.85, 39.3], [1.15, 4.52, 39.29], [1.15, 1.84, 39.29], [3.48, 3.18, 39.26], [1.84, 3.16, 37.09], [4.3, 4.52, 37.1], [4.32, 1.83, 37.08], [1.99, 5.85, 37.12], [3.57, 5.83, 34.87], [1.14, 4.55, 34.97], [1.17, 1.82, 34.9], [3.5, 3.19, 34.89], [1.84, 3.26, 32.82], [4.27, 4.48, 32.58], [4.28, 1.98, 32.68], [1.91, 5.87, 32.71]], "largest_force_eV_per_A": 0.025}, "notes_on_the_results": {"warnings": ["The joined cell has rearranged, moving an atom of Ag in AgYTe₂ by 1.9 Å, and another search could end elsewhere."]}, "run_times": ["structure search with the learned potential PET-MAD and D3 (180 atoms): 278 s on 16 vCPUs (Intel Xeon).", "r²SCAN+rVV10 potentials and edges of a bulk crystal in our DFT code (8 atoms): 6 s on 16 vCPUs (AMD EPYC).", "HSE06 band edges of a bulk crystal in our DFT code (8 atoms): 19 s on 16 vCPUs (AMD EPYC).", "r²SCAN+rVV10 relaxation of a slab in our DFT code, 3 runs (84 to 180 atoms): 171 to 1,803 s each on 16 vCPUs (Intel Xeon).", "r²SCAN+rVV10 single point of a slab in our DFT code (180 atoms): 707 s on 60 vCPUs (Intel Xeon).", "r²SCAN+rVV10 single point of a slab in our DFT code, 2 runs (84 to 96 atoms): 217 to 408 s each on 16 vCPUs (Intel Xeon)."]}